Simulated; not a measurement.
{"series": "The (100) films of AuAl2 (fluorite) with both faces ending in Al", "what_changes": "the thickness", "about": "These values are gathered from the members' own records, and the series may have further members that aren't given here. A pair of members is compared in the methods that have both. The methods disagree on it if two put it in opposite orders, each by more than any stated margin, and it's otherwise too close to tell if one is within that margin. Signs are counted likewise. A percentage is null where the mean size is within the margin. Agreement between methods doesn't show that they're right.", "quantities": [{"quantity": "the ballistic conductance per area along [011], in 1/(fΩ m²)", "methods_and_checks": ["Plane-wave DFT in VASP, for perfect, free-standing cuts through the crystal, relaxed in r²SCAN in their shortest repeat, and scaled to each other method's lattice. PBEsol+SOC has spin–orbit coupling. Sizes are nominal. The ballistic conductance counts the open channels at 300 K, and isn't a resistivity. It hasn't been checked against measurements."], "members": [{"member": "0.50 nm, of Al4Au", "r²SCAN": 1.13, "PBEsol": 1.11, "RPBE": 1.04, "PBEsol+SOC": 0.943}, {"member": "0.80 nm, of Al6Au2", "r²SCAN": 0.9, "PBEsol": 0.97, "RPBE": 0.964, "PBEsol+SOC": 0.732}, {"member": "1.10 nm, of Al8Au3", "r²SCAN": 0.693, "PBEsol": 0.731, "RPBE": 0.743, "PBEsol+SOC": 0.669}, {"member": "1.70 nm, of Al12Au5", "r²SCAN": 0.67, "PBEsol": 0.712, "RPBE": 0.728, "PBEsol+SOC": 0.626}, {"member": "2.90 nm, of Al20Au9", "r²SCAN": 0.733, "PBEsol": 0.744, "RPBE": 0.733, "PBEsol+SOC": 0.625}], "agreement": {"margin": 0.02, "all methods": {"on_each_member's_sign": {"agree": 5, "disagree": 0}, "on_each_pair's_order": {"agree": 7, "disagree": 1, "too_close_to_tell": 2}}, "PBEsol against r²SCAN": {"on_each_member's_sign": {"agree": 5, "disagree": 0}, "on_each_pair's_order": {"agree": 8, "disagree": 0, "too_close_to_tell": 2}, "mean_difference": 0.0282, "mean_absolute_difference_as_percent_of_the_mean_size": 4.4, "mean_absolute_difference_in_changes_between_members_as_percent_of_their_mean_size": 18.7}, "RPBE against r²SCAN": {"on_each_member's_sign": {"agree": 5, "disagree": 0}, "on_each_pair's_order": {"agree": 7, "disagree": 0, "too_close_to_tell": 3}, "mean_difference": 0.0164, "mean_absolute_difference_as_percent_of_the_mean_size": 6.3, "mean_absolute_difference_in_changes_between_members_as_percent_of_their_mean_size": 32.5}, "PBEsol+SOC against r²SCAN": {"on_each_member's_sign": {"agree": 5, "disagree": 0}, "on_each_pair's_order": {"agree": 8, "disagree": 1, "too_close_to_tell": 1}, "mean_difference": -0.106, "mean_absolute_difference_as_percent_of_the_mean_size": 12.9, "mean_absolute_difference_in_changes_between_members_as_percent_of_their_mean_size": 39.9}}}, {"quantity": "the ballistic conductance per area along [001], in 1/(fΩ m²)", "methods_and_checks": ["Plane-wave DFT in VASP, for perfect, free-standing cuts through the crystal, relaxed in r²SCAN in their shortest repeat, and scaled to each other method's lattice. PBEsol+SOC has spin–orbit coupling. Sizes are nominal. The ballistic conductance counts the open channels at 300 K, and isn't a resistivity. It hasn't been checked against measurements."], "members": [{"member": "0.50 nm, of Al4Au", "r²SCAN": 1.12, "PBEsol": 1.08, "RPBE": 1.01, "PBEsol+SOC": 0.952}, {"member": "0.80 nm, of Al6Au2", "r²SCAN": 0.928, "PBEsol": 0.993, "RPBE": 0.984, "PBEsol+SOC": 0.742}, {"member": "1.10 nm, of Al8Au3", "r²SCAN": 0.761, "PBEsol": 0.791, "RPBE": 0.794, "PBEsol+SOC": 0.732}, {"member": "1.70 nm, of Al12Au5", "r²SCAN": 0.751, "PBEsol": 0.791, "RPBE": 0.8, "PBEsol+SOC": 0.657}, {"member": "2.90 nm, of Al20Au9", "r²SCAN": 0.75, "PBEsol": 0.764, "RPBE": 0.75, "PBEsol+SOC": 0.584}], "agreement": {"margin": 0.02, "all methods": {"on_each_member's_sign": {"agree": 5, "disagree": 0}, "on_each_pair's_order": {"agree": 6, "disagree": 0, "too_close_to_tell": 4}}, "PBEsol against r²SCAN": {"on_each_member's_sign": {"agree": 5, "disagree": 0}, "on_each_pair's_order": {"agree": 7, "disagree": 0, "too_close_to_tell": 3}, "mean_difference": 0.0218, "mean_absolute_difference_as_percent_of_the_mean_size": 4.4, "mean_absolute_difference_in_changes_between_members_as_percent_of_their_mean_size": 25.7}, "RPBE against r²SCAN": {"on_each_member's_sign": {"agree": 5, "disagree": 0}, "on_each_pair's_order": {"agree": 7, "disagree": 0, "too_close_to_tell": 3}, "mean_difference": 0.0056, "mean_absolute_difference_as_percent_of_the_mean_size": 5.8, "mean_absolute_difference_in_changes_between_members_as_percent_of_their_mean_size": 41.5}, "PBEsol+SOC against r²SCAN": {"on_each_member's_sign": {"agree": 5, "disagree": 0}, "on_each_pair's_order": {"agree": 6, "disagree": 0, "too_close_to_tell": 4}, "mean_difference": -0.129, "mean_absolute_difference_as_percent_of_the_mean_size": 14.9, "mean_absolute_difference_in_changes_between_members_as_percent_of_their_mean_size": 42.3}}}, {"quantity": "the excess energy over the bulk and any surplus element, for the nominal surface, as a mean of both faces, in J/m²", "methods_and_checks": ["Plane-wave DFT in VASP, for perfect, free-standing cuts through the crystal, relaxed in r²SCAN in their shortest repeat, and scaled to each other method's lattice. PBEsol+SOC has spin–orbit coupling. Sizes are nominal. The ballistic conductance counts the open channels at 300 K, and isn't a resistivity. It hasn't been checked against measurements."], "members": [{"member": "0.50 nm, of Al4Au", "r²SCAN": 1.59, "PBEsol": 1.55, "RPBE": 1.3}, {"member": "0.80 nm, of Al6Au2", "r²SCAN": 1.69, "PBEsol": 1.66, "RPBE": 1.41}, {"member": "1.10 nm, of Al8Au3", "r²SCAN": 1.64, "PBEsol": 1.62, "RPBE": 1.37}, {"member": "1.70 nm, of Al12Au5", "r²SCAN": 1.66, "PBEsol": 1.64, "RPBE": 1.4}, {"member": "2.90 nm, of Al20Au9", "r²SCAN": 1.66, "PBEsol": 1.64, "RPBE": 1.4}], "agreement": {"margin": 0.03, "all methods": {"on_each_member's_sign": {"agree": 5, "disagree": 0}, "on_each_pair's_order": {"agree": 5, "disagree": 0, "too_close_to_tell": 5}}, "PBEsol against r²SCAN": {"on_each_member's_sign": {"agree": 5, "disagree": 0}, "on_each_pair's_order": {"agree": 5, "disagree": 0, "too_close_to_tell": 5}, "mean_difference": -0.026, "mean_absolute_difference_as_percent_of_the_mean_size": 1.6, "mean_absolute_difference_in_changes_between_members_as_percent_of_their_mean_size": 22.7}, "RPBE against r²SCAN": {"on_each_member's_sign": {"agree": 5, "disagree": 0}, "on_each_pair's_order": {"agree": 5, "disagree": 0, "too_close_to_tell": 5}, "mean_difference": -0.272, "mean_absolute_difference_as_percent_of_the_mean_size": 16.5, "mean_absolute_difference_in_changes_between_members_as_percent_of_their_mean_size": 36.4}}}]}